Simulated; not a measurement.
{"title": "Diffusion of Ag through TiSi, as an interstitial", "series": ["Ag in silicides, between the sites", "Guests in TiSi, between the sites"], "method": "Plane-wave PAW DFT in our DFT code, in a neutral periodic cell of the ideal crystal, of fixed size, at 0 K, with no zero-point energy or spin–orbit coupling. The learned potential PET-MAD-S 1.6 proposed starting structures, and gives none of the values. r²SCAN relaxed them with quicker settings: a 2×2×2 k-mesh, a smearing of 0.2 eV, coarser grids, larger cores for a host's late metals, and plane waves that fade out around 390 eV. r²SCAN's energies are single points at those structures, on a 6×6×5 mesh (interpolated from a coarser one) with that cutoff at 450 eV and a search for lower electronic and magnetic states, and are extrapolated from a smearing of 0.1 eV to none. PBEsol, RPBE and optB86b-vdW gave single points on the coarse mesh, with spin only where r²SCAN has moments and with those structures stretched to each one's own lattice, and take r²SCAN's correction for the mesh.", "search": "The potential found 12 forms and tried 48 paths between them. r²SCAN then made 17 relaxations, screened the saddles that could matter by single points, and made 4 climbing-image elastic bands, from bent starts. No saddle's vibrations were calculated. The search lets the guest push out a host atom that stays near, but adds no other defect to the ideal crystal. This is diffusion through the perfect lattice, while in a real film grain boundaries are often much faster.", "definitions": "The migration barrier is the highest saddle of the lowest path found on which the guest can travel without end, over the defect's lowest form. The highest saddle over the guest's own element is the solution energy plus the barrier. The guest comes from face-centred cubic Ag. A relaxation volume is by how much the defect would swell the crystal at a fixed shape (which the bulk modulus also assumes), and directions are on the conventional cell's three axes.", "known_errors": "Interstitials' barriers in compounds haven't been checked against measurements. In tests, a final mesh 1.6 times as dense moved 9 barriers by 0.01 eV on average (0.4% of their size, and 0.03 eV at most), and 21 vacancies' formation energies by 0.03 eV on average (1.4% of their size, and 0.13 eV at most). Cells of twice the size moved 14 barriers by 0.09 eV on average (3.0% of their size, and 0.39 eV at most), and 12 vacancies' formation energies by 0.07 eV on average (2.3% of their size, and 0.29 eV at most). VASP in our DFT code's place moved 7 barriers by 0.01 eV on average (0.3% of their size, and 0.02 eV at most), and 4 vacancies' formation energies by 0.01 eV on average (0.3% of their size, and 0.02 eV at most). The search can miss a lower path or form. Of 53 routes that a test searched again, twice as hard and with other potentials, 4 ended with a saddle or a resting form over 0.1 eV lower, and 2 with one that much higher, by up to 23% of the barrier. ", "host": {"name": "TiSi", "structure": "FeB type", "space_group": "Pnma (62)", "r²SCAN lattice constants, Å": [6.507, 3.631, 4.99], "r²SCAN bulk modulus, GPa": 155, "supercell": "96 sites, at least 11.91 Å from their images", "formation energy, eV per atom": {"r²SCAN": -0.81, "PBEsol": -0.85, "RPBE": -0.74, "optB86b-vdW": -0.77}, "r²SCAN mean Bader charges, e": {"Ti": 1.26, "Si": -1.26}, "r²SCAN chemical potentials, in eV from the pure elements'": {"Ti-rich": {"Ti": 0.0, "Si": -1.61}, "Si-rich": {"Ti": -1.61, "Si": 0.0}}}, "values": {"migration barrier, eV": {"r²SCAN": 1.66, "PBEsol": 1.74, "RPBE": 1.67, "optB86b-vdW": 1.63}, "solution energy, eV": {"r²SCAN": 5.32, "PBEsol": 4.99, "RPBE": 4.92, "optB86b-vdW": 5.01}, "highest saddle over the guest's own element, eV": {"r²SCAN": 6.98, "PBEsol": 6.73, "RPBE": 6.6, "optB86b-vdW": 6.65}, "directions": "That barrier is for travel along [0 1 0] or any equivalent.", "migration barrier in all three dimensions, eV": {"r²SCAN": 2.06, "PBEsol": 2.12, "RPBE": 2.05, "optB86b-vdW": 2.03}, "with the guest never resting on a host atom's site": {"lowest such form over the lowest of all, eV": {"r²SCAN": 0.13, "PBEsol": 0.18, "RPBE": 0.25, "optB86b-vdW": 0.17}, "migration barrier from that form, eV": {"r²SCAN": 1.54, "PBEsol": 1.56, "RPBE": 1.43, "optB86b-vdW": 1.46}}, "agreement": "r²SCAN, PBEsol, RPBE and optB86b-vdW put the migration barrier from 1.63 to 1.74 eV, a spread of 7% of r²SCAN's value."}, "rates": {"about": "Each is log₁₀ of a rate in s⁻¹, as ν exp(−E/kT) with that functional's energy. ν is 3.4 THz, the frequency in a sine-shaped well of the limiting hop's r²SCAN height, length and mass. That leaves out the entropy and the number of equivalent hops, which can add two or more decades, and an error of 0.1 eV is 0.75 decades at 400 °C.", "one interstitial's passages over the highest saddle": {"100 °C": {"r²SCAN": -9.9, "PBEsol": -11.0, "RPBE": -10.0, "optB86b-vdW": -9.5}, "400 °C": {"r²SCAN": 0.1, "PBEsol": -0.5, "RPBE": 0.0, "optB86b-vdW": 0.3}, "800 °C": {"r²SCAN": 4.7, "PBEsol": 4.4, "RPBE": 4.7, "optB86b-vdW": 4.9}}}, "the lowest form, in r²SCAN": {"form": "The guest is on a site of Si, 0.09 Å from its centre. An atom of Si lies off the sites, 2.3 Å from the guest.", "guest's nearest atoms' distances, Å": {"Si": [2.3, 2.43, 2.43], "Ti": [2.66, 2.66, 2.75, 2.84, 2.88, 2.9, 2.9]}, "guest's Bader charge, e": -1.1, "guest's Bader volume, Å³": 19.1, "guest's moment, μB": 0.0, "relaxation volume, Å³": 24.8, "atoms around the guest (x y z from it, Å)": "Si 1.14 0.00 2.00; Si 0.65 -1.85 -1.45; Si 0.65 1.85 -1.45; Ti -1.85 -1.91 -0.09; Ti -1.85 1.91 -0.09; Ti -0.77 0.00 -2.64; Ti -1.13 0.00 2.61; Ti 2.52 0.00 -1.39; Ti 1.64 -2.13 1.11; Ti 1.64 2.13 1.11; Si -3.20 0.00 1.03"}, "the highest saddle, in r²SCAN": {"on a hop in which": "the guest moves 2.45 Å", "guest's nearest atoms' distances, Å": {"Si": [2.26, 2.35], "Ti": [2.27, 2.3, 2.87]}, "guest's Bader charge, e": -0.96, "guest's Bader volume, Å³": 18.1, "guest's moment, μB": 0.0, "relaxation volume, Å³": 27.5, "atoms around the guest (x y z from it, Å)": "Si -0.17 0.91 -2.06; Ti -1.54 1.07 1.28; Ti 1.70 -1.26 -0.90; Si 0.43 -1.04 2.06; Ti -2.02 -0.96 -1.79; Ti 1.28 2.60 -0.59; Ti -1.04 -2.75 0.72; Ti 2.25 0.80 1.91; Si -2.94 -1.00 0.83; Si 0.41 2.63 1.87; Si -0.17 -2.79 -1.73; Si 3.15 0.82 -0.68; Si 0.44 -1.02 -3.26"}, "path": {"about": "Energies here are r²SCAN's with the quicker settings, over form A, which is the lowest with the final ones. These hops can be repeated without end, and each round advances the guest by 1.82 Å along [0 1 0] on average.", "forms": {"A": {"energy, eV": 0.0, "form": "The guest is on a site of Si, 0.09 Å from its centre. An atom of Si lies off the sites, 2.3 Å from the guest."}, "B": {"energy, eV": 0.13, "form": "The guest lies off the sites, 1.99 Å from the nearest."}}, "hops": [{"from": "A", "to": "B", "in which": "the guest moves 2.29 Å and an atom of Si moves 2.19 Å", "top, eV": 1.01}, {"from": "B", "to": "B", "in which": "the guest moves 2.45 Å", "top, eV": 1.68}, {"from": "B", "to": "A", "in which": "the guest moves 2.29 Å and an atom of Si moves 2.19 Å", "top, eV": 1.01}]}, "run_times": ["r²SCAN relaxation of the perfect supercell, in our DFT code (96 atoms): 67 s on 16 vCPUs (AMD EPYC).", "r²SCAN single points at the full cutoff, on the fine mesh with a search for lower electronic states, and on the coarse mesh, in our DFT code, 5 runs (96 to 97 atoms): 27 to 35 s each on one H100.", "single points in PBEsol, RPBE, optB86b-vdW, in our DFT code, 2 runs (96 to 97 atoms): 12 to 49 s each on one H100.", "relaxations of a reference crystal or molecule in each functional, in our DFT code, 8 runs (1 to 8 atoms): 6 to 63 s each on 8 vCPUs (AMD EPYC, Intel Xeon).", "a search for forms and paths with the learned potential PET-MAD-S 1.6, which only proposes structures (97 atoms): 798 s on 8 vCPUs (AMD EPYC).", "a stretch of the search for the lowest path, which is many r²SCAN relaxations and elastic bands, in our DFT code (97 atoms): 205 s on one H100."]}